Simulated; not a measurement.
{"formula": "LaRuAsN", "space_group": "P4/nmm", "property": "plasma frequency and Fermi velocity", "method": {"name": "r²SCAN", "program": "The DFT code and BoltzTraP2 26.3.1", "known_error": "In our tests on 28 metals, its plasma frequencies missed the measured ones by 13% in the median and were mostly too high, most of all in the magnets Fe and FeSn, at 1.7 and 2.6 times the measured."}, "notes": ["BoltzTraP2 interpolated the bands from 147 irreducible k-points. The sums over the Fermi surface are at 300 K, without spin–orbit coupling. The plasma frequency is Drude's, unscreened. All electrons are taken to have one mean free path λ, which isn't calculated. Correlations that make electrons heavier are left out."], "structure": {"origin_choice": 2, "cell": {"a": 4.08, "c": 8.311}, "sites": [["La", "2c", 0.25, 0.25, 0.3395], ["Ru", "2a", 0.75, 0.25, 0], ["As", "2c", 0.25, 0.25, 0.8501], ["N", "2c", 0.25, 0.25, 0.624]], "relaxed_in": "r²SCAN", "starting_structure": "a guess, made by putting other elements into another crystal's structure, and relaxing or resizing it with learned potentials"}, "values": {"plasma_frequency_eV": 3.22, "rms_fermi_velocity_1e5_m_per_s": 4.72, "resistivity_times_mean_free_path_1e-16_ohm_m2": 22.9, "lowest_plasma_frequency_eV": 2.99, "highest_plasma_frequency_eV": 3.33, "resistivity_times_mean_free_path_along_best_axis_1e-16_ohm_m2": 20.9, "resistivity_times_mean_free_path_along_worst_axis_1e-16_ohm_m2": 28.4}, "ground_state": {"method": "r²SCAN", "program": "dft", "energy_above_hull_meV_per_atom": 0, "magnetic_order": "none"}, "notes_on_the_results": {"notes": ["The plasma frequency is 3.33 eV in the ab plane and 2.99 along c, with a root mean square of 3.22. On their own k-mesh, these sums have 0.31 states per eV and atom at the Fermi level.", "The resistivity times λ is 20.9 × 10⁻¹⁶ Ω m² in the ab plane and 28.4 along c, with a harmonic mean of 22.9."]}, "run_times": {"this_property": ["r²SCAN single point with band energies, 2 runs (8 atoms, 300 k-points): 14 s (bands at 65 k-points) and 17 s (bands at 147 k-points) on 4 vCPUs (AMD EPYC).", "r²SCAN single point with band energies (8 atoms, 300 k-points, bands at 320 k-points): 11 s on 16 vCPUs (AMD EPYC).", "BoltzTraP2, band interpolation and Boltzmann transport, 2 runs (8 atoms, 5 bands): 3 s (65 irreducible k-points) and 3 s (147 irreducible k-points) on 4 vCPUs (AMD EPYC).", "Together these used 5.4 vCPU-minutes."]}}